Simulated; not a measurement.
{"reaction": "Mo(CH2CHCH2)Cp(CO) + NH3 → MoH(CH2CHCH2)(NH2)Cp(CO)", "what": "Oxidative addition in the gas: the metal inserts into the N–H bond of NH3.", "abbreviations": {"Cp": "cyclopentadienyl, C5H5", "CH2CHCH2": "allyl"}, "about": "One reaction of two uncharged molecules in the gas. The first is a precursor for atomic layer or chemical vapour deposition, a fragment of one or the product of its earlier exchanges, and the other a co-reactant, etchant, by-product or radical that it may meet. Such reactions run where doses overlap, and are only analogues of those on a surface. The reaction was listed by rule, so the same pair may react faster in another way, and its molecules may never have been made. Each is taken as a monomer, though some, such as BH3 and many of Al's, dimerise. Formulas show which atoms are joined, and no multiple bonds.", "method": {"program": "PySCF 2.15.1, in Gaussian basis sets with density fitting. Elements beyond Kr have scalar-relativistic core potentials, and lighter ones no relativity.", "search": "The learned potential OrbMol-v2 searched each molecule's shapes, conformers and spins. It sought the path from random guesses with the bonds half made, and by drawing the free molecules together, and followed each saddle down on both sides. Isomers of one complex are taken to interconvert freely.", "structures": "The lowest few forms of each molecule and the lowest path's saddles were relaxed in ωB97X-D3(BJ), in def2-TZVP with def2-SVP on C and H. So were that path's intermediates, and the reactants' complex and the deepest one where the potential binds them by over 34 kJ/mol, in one whole spin. That functional also gave the harmonic vibrations (by finite differences), the dipoles, the Mayer bond orders and the Hirshfeld charges, whose free atoms are spherical, spin-restricted Hartree–Fock ones.", "energies": "Single points on those structures in def2-TZVPD, with no counterpoise correction. ωB97M-V is the main method, and each molecule has the spin that is lowest in it. Open shells are unrestricted, and so is a singlet saddle, pair's complex or molecule with a partly filled d shell, where ωB97X-D3(BJ) finds that lower. Those states were tested for stability only in that functional, from which the others start. The d⁰ molecules of Cr, Ru and Os were tested too, unless a doubt says otherwise, but are taken as open shells only where all four functionals prefer that by 8 kJ/mol or more, since exact exchange favours it. Other singlet molecules are restricted and untested. r²SCAN has no exact exchange, and usually puts barriers too low. Spin–orbit coupling is left out, but for the levels of free O, OH and halogen atoms, which are from separate first-order PBE0 runs in our DFT code.", "thermal_terms": "Ideal gases at 1 bar, of rigid rotors with unscaled harmonic vibrations, each in one conformer. The entropy of modes under about 100 cm⁻¹ is damped by Grimme's formula. All the methods share these terms.", "rates": "Transition-state theory from the free reactants over each saddle, with Eckart's tunnelling. That is in series with their meeting, as hard spheres 5 Å across, and with the products' parting, by detailed balance with such a meeting (or for a single product, with its falling apart at kT/h). They're forward rates, in the limit of high pressure, with any complex in a steady state. An error of 10 kJ/mol changes one eightfold at 300 °C. The shared entropies' error can be tenfold too, and isn't in the spread."}, "known_errors": ["Against measurements on small molecules, ωB97M-V missed three of our five marks. Its reaction enthalpies are off by 7 kJ/mol on average (8%) in 27 cases with no transition metal, which passed, and by 20 (24%) in 14 with one, which missed. Its 16 rates of abstraction are off threefold on average, which passed. Its 12 other rates are off twentyfold, and their changes between like cases by 106%, which missed. The worst are its only two of transition metals: Ti(NMe2)4 with NH3 is ten million times too slow, for no known reason, and Fe(CO)4 with H2, which changes spin, 20,000 times too fast. Its 20 activation energies are off by 7 kJ/mol (42%), which missed. In that order CCSD(T), which lacks that Ti case, is off by 6%, 16%, elevenfold, eightfold and 21%. Four more cases have no calculated rate. Nearly all the rates are of silanes and germanes, and none is of Mo, W, Ru, Rh or Ir, nor of an exchange between centres, a silylation, an addition to an oxo or a transfer of O.", "In 47 random cases with a rate, most of them small, a separate search from other random starts gave one over ten times higher in 1 (2%), by 300,000 times, and over ten times lower in 2.", "DFT refines only the potential's lowest saddle for a stage, unless that fails. "], "molecules": {"Mo(CH2CHCH2)Cp(CO)": {"spin": "singlet", "other_spins_over_it_kJ_mol": {"triplet": {"ωB97M-V": 10.3, "PW6B95-D3(BJ)": 19.9, "PBE0-D3(BJ)": 11.0, "r²SCAN-D4": 9.8}}, "charges_e": ["Mo +0.43"], "dipole_D": 2.47, "symmetry_number": 1}, "NH3": {"spin": "singlet", "reacting_bonds": ["N–H 1.01 Å, order 1.00"], "charges_e": ["N -0.33"], "dipole_D": 1.7, "symmetry_number": 3}, "MoH(CH2CHCH2)(NH2)Cp(CO)": {"spin": "singlet", "reacting_bonds": ["Mo–N 2.10 Å, order 1.01", "Mo–H 1.73 Å, order 0.52"], "charges_e": ["Mo +0.51"], "dipole_D": 2.81, "symmetry_number": 1}}, "the_parted_bond_in_the_product": "N–H 2.34 Å, order 0.00", "reaction_enthalpy_at_298_K_kJ_mol": {"ωB97M-V": 6.1, "PW6B95-D3(BJ)": 0.7, "PBE0-D3(BJ)": -10.2, "r²SCAN-D4": -25.3, "range": "31.4 kJ/mol, 297% of their mean size", "signs": "differ"}, "of_which_zero_point_kJ_mol": 3.4, "reaction_entropy_at_298_K_J_mol_K": -158.1, "ωB97M-V_reaction_free_energy_at_1_bar_kJ_mol": {"100 °C": 65.1, "200 °C": 80.7, "300 °C": 96.0, "400 °C": 111.1}, "paths": [{"whole_spin": "singlet", "tries": 300, "path": "The lowest found. A lower one may exist.", "stages": [{"saddle_between": "the reactants' complex and the product, by descents on the potential, whose saddle is like this one", "imaginary_mode_cm-1": "1122i", "enthalpy_over_the_free_reactants_at_298_K_kJ_mol": {"ωB97M-V": 38.6, "PW6B95-D3(BJ)": 34.0, "PBE0-D3(BJ)": 21.0, "r²SCAN-D4": 8.9, "range": "29.7 kJ/mol, 116% of their mean size", "signs": "agree"}, "of_which_zero_point_kJ_mol": -0.7, "entropy_at_298_K_J_mol_K": -162.3, "parting": ["N–H 1.58 Å, order 0.28"], "forming": ["Mo–N 2.15 Å, order 0.72", "Mo–H 1.71 Å, order 0.46"], "other_bonds_between_the_two": ["C–H 1.71 Å, order 0.20"], "charge_on_the_first_reactants_atoms_e": 0.13, "structure_Å": "Mo 0.00 0.00 0.00; C 0.74 -1.94 0.91; H 0.98 -2.76 0.23; H 1.51 -1.73 1.66; C -0.62 -1.72 1.23; H -1.39 -2.32 0.73; C -1.01 -0.58 1.97; H -0.40 -0.25 2.82; H -2.08 -0.36 2.07; C -0.64 1.30 -1.80; H -0.23 2.30 -1.94; C -1.81 0.96 -1.04; H -2.45 1.65 -0.49; C -2.00 -0.44 -1.15; H -2.81 -1.01 -0.69; C -0.97 -0.97 -1.99; H -0.83 -2.02 -2.25; C -0.15 0.10 -2.38; H 0.77 0.02 -2.96; C 0.17 1.55 1.12; O 0.25 2.50 1.77; N 2.08 0.20 -0.50; H 2.55 1.09 -0.43; H 2.74 -0.54 -0.29; H 1.40 0.37 0.91"}], "lowest_complexes_found": [{"what": "the reactants' complex", "enthalpy_over_the_free_reactants_at_298_K_kJ_mol": {"ωB97M-V": -113.2, "PW6B95-D3(BJ)": -112.4, "PBE0-D3(BJ)": -117.3, "r²SCAN-D4": -118.9, "range": "6.5 kJ/mol, 6% of their mean size", "signs": "agree"}, "entropy_at_298_K_J_mol_K": -151.9, "parting": ["N–H 1.01 Å, order 0.97"], "forming": ["Mo–N 2.28 Å, order 0.39", "Mo–H 2.78 Å, order 0.00"], "charge_on_the_first_reactants_atoms_e": -0.23}]}], "rates": {"°C": [100, 200, 300, 400], "log10_rate_constant_cm3_per_molecule_and_s": {"ωB97M-V": [-19.9, -18.7, -17.8, -17.2], "PW6B95-D3(BJ)": [-19.3, -18.2, -17.4, -16.8], "PBE0-D3(BJ)": [-17.4, -16.7, -16.2, -15.8], "r²SCAN-D4": [-15.8, -15.4, -15.1, -14.9], "range": [4.1, 3.3, 2.7, 2.3]}, "ωB97M-V_log10_chance_per_collision": [-10.6, -9.5, -8.7, -8.0], "ωB97M-V_limited_at_300_°C_by": "a saddle", "ωB97M-V_tunnelling_factor_at_the_highest_saddle": [2.4, 1.7, 1.4, 1.3]}, "doubts": ["A single product has to lose its energy in collisions, so at a reactor's low pressure the rate can be far lower, or the product may fall apart in another way."], "run_times": ["search over shapes, conformers and spins, with the learned potential OrbMol-v2, 2 runs (4 to 21 atoms): 12 to 292 s each on 4 vCPUs (AMD EPYC).", "ωB97X-D3(BJ) relaxations and vibrations, and single points in four functionals, in PySCF (21 atoms): 5,896 s on 8 vCPUs (AMD EPYC).", "ωB97X-D3(BJ) relaxations and vibrations, and single points in four functionals, in PySCF (4 atoms): 16 s on 4 vCPUs (AMD EPYC).", "search over shapes, conformers and spins, with the learned potential OrbMol-v2 (25 atoms): 410 s on 16 vCPUs (AMD EPYC).", "ωB97X-D3(BJ) relaxations and vibrations, and single points in four functionals, in PySCF, 2 runs (25 atoms): 2,293 to 5,984 s each on 16 vCPUs (AMD EPYC).", "search for a reaction's path, with the learned potential OrbMol-v2, 3 runs (25 atoms): 1,028 to 1,179 s each on 16 vCPUs (AMD EPYC).", "ωB97X-D3(BJ) saddle search and vibrations, and single points in four functionals, in PySCF (25 atoms): 1,836 s on 16 vCPUs (AMD EPYC).", "ωB97X-D3(BJ) relaxation of a complex, its vibrations, and single points in four functionals, in PySCF (25 atoms): 2,275 s on 16 vCPUs (AMD EPYC)."]}